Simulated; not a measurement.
{"material": "amorphous Si₇₅Sr₁₉Ti₆ oxide", "family": "silicate, aluminate and oxynitride glasses", "design": {"Al": 0, "Mg": 0, "Sr": 19, "La": 0, "Y": 0, "Sc": 0, "Ta": 0, "Ti": 6, "nitrogen": 0}, "nominal_atomic_percent": {"Si": 26.69, "Sr": 6.76, "Ti": 2.13, "O": 64.41}, "method": "One small cell of this glass, which a learned potential quenched from the melt. r²SCAN in the DFT code relaxed the atoms without spin, in a cell whose volume the potential had set, and HSE06 was run on the result. A gap lies between a cell's highest filled and lowest empty levels at Γ, so tail and defect states count. The formation energy is from the elements' crystals and O₂ and N₂ molecules, with no correction. The quench is many orders of magnitude faster than any real melt's, and the glass has no hydrogen or pores, so a deposited film may be denser or lighter. This composition may crystallise or unmix when it is really melted.", "check_against_measurements": "None of these values has been checked against measurements.", "atoms_in_the_cell": {"O": 51, "Si": 21, "Sr": 5, "Ti": 2}, "shows_crystalline_order": false, "formation_energy_ev_per_atom": -2.987, "r2scan_gap_ev": 3.566, "hse06_gap_ev": 4.904, "relaxation": {"converged": true, "steps": 12, "energy_change_ev": -0.246, "largest_force_left_ev_per_angstrom": 0.056}, "structure_from_the_learned_potential": {"cubic_cell_side_angstrom": 10.597, "positions_angstrom": {"O": [[3.88, 3.204, 1.362], [5.327, 5.892, 2.362], [9.672, 8.395, 8.814], [9.202, 4.877, 8.256], [7.74, 10.562, 2.71], [2.587, 7.262, 6.048], [6.289, 0.766, 7.155], [3.276, 4.741, 6.8], [6.005, 0.301, 4.644], [6.026, 2.613, 0.155], [1.597, 0.9, 9.514], [3.161, 6.65, 9.84], [5.999, 8.937, 6.441], [7.275, 2.413, 3.596], [7.574, 2.449, 8.607], [9.482, 1.97, 5.114], [6.759, 5.133, 8.926], [0.032, 6.363, 3.891], [5.354, 1.169, 2.29], [1.981, 0.379, 1.597], [3.741, 7.5, 3.026], [0.016, 9.138, 5.193], [2.643, 9.188, 10.485], [7.243, 3.067, 6.103], [7.037, 7.873, 8.59], [5.188, 3.134, 7.629], [2.935, 4.887, 3.111], [3.985, 0.895, 0.022], [0.217, 4.881, 6.24], [7.993, 9.068, 0.195], [8.523, 6.512, 10.295], [8.947, 6.681, 5.843], [4.545, 8.77, 8.8], [10.101, 1.216, 1.794], [1.484, 2.803, 2.485], [3.347, 4.116, 9.265], [1.898, 4.796, 0.678], [0.949, 0.617, 3.993], [0.652, 0.575, 7.024], [6.385, 8.288, 2.984], [8.217, 1.1, 0.121], [8.313, 10.19, 5.734], [1.085, 5.425, 8.709], [8.753, 4.445, 4.552], [10.019, 9.106, 2.08], [4.968, 6.734, 7.311], [0.397, 2.938, 8.199], [8.316, 3.873, 0.024], [4.909, 7.876, 0.65], [2.75, 2.196, 7.512], [4.642, 5.82, 4.958]], "Si": [[8.223, 5.119, 9.553], [3.635, 3.506, 7.749], [2.488, 3.885, 1.914], [0.916, 1.261, 2.513], [8.255, 2.918, 4.787], [9.856, 5.593, 5.04], [4.813, 1.898, 0.978], [6.615, 0.936, 3.289], [5.244, 7.608, 2.226], [2.286, 5.268, 9.771], [4.088, 5.931, 3.462], [2.497, 0.212, 0.076], [3.795, 8.153, 10.088], [6.736, 10.328, 5.983], [7.6, 2.44, 10.226], [0.085, 4.456, 7.804], [8.369, 8.047, 9.625], [6.561, 2.315, 7.39], [3.737, 6.231, 6.306], [5.67, 8.15, 7.809], [1.329, 1.596, 8.058]], "Sr": [[0.378, 7.723, 7.077], [1.375, 8.408, 3.377], [5.288, 5.039, 0.07], [8.56, 8.32, 3.921], [7.022, 5.523, 6.583]], "Ti": [[10.312, 0.28, 5.447], [8.936, 10.33, 1.31]]}}, "structure_relaxed_by_dft": {"cubic_cell_side_angstrom": 10.597, "positions_angstrom": {"O": [[3.854, 3.14, 1.422], [5.313, 5.921, 2.368], [9.675, 8.3, 8.861], [9.233, 4.884, 8.309], [7.852, 10.565, 2.838], [2.588, 7.259, 6.093], [6.286, 0.753, 7.171], [3.318, 4.748, 6.808], [6.009, 0.334, 4.64], [5.943, 2.707, 0.102], [1.608, 0.882, 9.484], [3.137, 6.672, 9.829], [6.016, 8.949, 6.424], [7.284, 2.44, 3.603], [7.595, 2.401, 8.648], [9.499, 1.987, 5.102], [6.767, 5.091, 8.867], [0.1, 6.326, 3.928], [5.452, 1.143, 2.226], [2.043, 0.432, 1.574], [3.668, 7.483, 3.005], [10.575, 9.157, 5.171], [2.638, 9.212, 10.472], [7.285, 3.048, 6.135], [7.025, 7.88, 8.608], [5.221, 3.116, 7.631], [2.914, 4.855, 3.121], [4.019, 0.897, 10.581], [0.218, 4.85, 6.266], [8.003, 9.059, 0.224], [8.405, 6.487, 10.344], [8.976, 6.686, 5.856], [4.521, 8.754, 8.766], [10.151, 1.168, 1.561], [1.399, 2.819, 2.454], [3.421, 4.138, 9.275], [1.956, 4.795, 0.678], [0.871, 0.614, 3.901], [0.708, 0.556, 6.985], [6.294, 8.346, 3.007], [7.969, 1.099, 0.315], [8.32, 10.222, 5.747], [1.122, 5.384, 8.715], [8.74, 4.472, 4.58], [9.997, 9.105, 2.115], [5.007, 6.737, 7.278], [0.383, 2.903, 8.208], [8.266, 3.867, 0.047], [4.882, 7.892, 0.645], [2.766, 2.214, 7.522], [4.62, 5.84, 4.936]], "Si": [[8.205, 5.095, 9.56], [3.682, 3.509, 7.759], [2.469, 3.851, 1.923], [0.872, 1.255, 2.419], [8.275, 2.928, 4.794], [9.888, 5.596, 5.063], [4.829, 1.896, 0.964], [6.672, 0.945, 3.29], [5.18, 7.642, 2.234], [2.32, 5.257, 9.77], [4.053, 5.922, 3.438], [2.528, 0.239, 0.052], [3.786, 8.168, 10.071], [6.745, 10.353, 5.975], [7.547, 2.433, 10.271], [0.095, 4.436, 7.819], [8.358, 8.023, 9.662], [6.601, 2.294, 7.412], [3.749, 6.246, 6.305], [5.684, 8.16, 7.795], [1.34, 1.591, 8.032]], "Sr": [[0.385, 7.822, 7.082], [1.329, 8.416, 3.366], [5.366, 5.091, 0.077], [8.519, 8.3, 3.91], [7.059, 5.515, 6.534]], "Ti": [[10.309, 0.29, 5.406], [8.924, 10.297, 1.333]]}}, "run_times": ["a learned potential's quench at 7 K/ps in LAMMPS, 4 melts to a run, 4 runs (399 to 402 atoms): 3,385 to 3,914 s each on 4 vCPUs (AMD EPYC).", "a learned potential's quench of 6 small cells in LAMMPS (79 atoms): 264 s on 4 vCPUs (AMD EPYC).", "r²SCAN relaxation, 6 runs (79 to 81 atoms): 48 to 119 s each on 16 vCPUs (Intel Xeon).", "r²SCAN single point, 6 runs (79 to 81 atoms): 8 to 14 s each on 16 vCPUs (Intel Xeon).", "HSE06 single point, 6 runs (79 to 81 atoms): 15 to 27 s each on 16 vCPUs (Intel Xeon)."]}